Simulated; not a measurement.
{"title": "H dissolved in ZrSi₂, between its sites and at its vacancies", "series": ["H in silicides, at vacancies", "H in silicides, between the sites", "Light impurities in ZrSi₂, at Si vacancies", "Light impurities in ZrSi₂, at Zr vacancies", "Light impurities in ZrSi₂, between the sites"], "method": "Plane-wave PAW DFT in VASP 6.6.1, in a neutral periodic cell of the ideal crystal, of fixed size, with no spin–orbit coupling. The supercells have no spin, though PBEsol tested the guest's main structures for a moment. The learned potentials PET-MAD-S 1.6 and PET-OMat-S 1.0 proposed structures and shaped the optimiser's steps, and give none of the values. r²SCAN relaxed them with quicker settings: a coarse 2×2×2 k-mesh, a smearing of 0.2 eV, a cutoff of 400 eV, and softer PAW datasets, some with fewer semicore shells. Those also gave the guest's force constants, by central differences with the host held still. Its final energies are single points at 500 eV, with the recommended or harder datasets, on a 4×4×4 mesh in the coarse mesh's density (Harris's energy), extrapolated from a smearing of 0.1 eV to none. For those each structure was given any symmetry that it had within 0.1 Å, and stretched to those datasets' lattice, which was relaxed at 800 eV. r²SCAN+rVV10, PBEsol and RPBE gave single points at those structures on the coarse mesh, stretched to each one's own lattice (for r²SCAN+rVV10 only to first order, by the pressure), and take r²SCAN's correction for the mesh and its force constants. Each relaxed its own gases and elements.", "search": "Each potential relaxed the guest from starts all over the crystal and within 2.8 Å of each vacancy, and shook the lowest forms. Forms with a neighbour of another element in the vacancy, and the guest at that neighbour's site, were also sought. r²SCAN screened the unlike low ones by single points, and relaxed the likeliest. A lower form can be missed, and the guest meets no other defect or guest. Twenty random cases were searched again, harder and from another seed but with the same potentials. They gave no lower interstitial, and one trap that was 0.04 eV lower. ", "definitions": "A solution energy is that of putting one guest atom in the crystal, in the lowest form found, and is positive where that costs energy. It's static unless it has the zero-point energies, of the guest and the gas alone. At a vacancy the guest may take the empty site or lie beside it, and the removed atom joins its own pure element (diamond-cubic Si; hexagonal close-packed Zr), so those energies are lower in a crystal that is poor in that element, and the sites are not for one equilibrium. A binding energy is that gained when an interstitial guest meets a vacancy that is already there. A solubility is the guests per host atom in equilibrium with 1 bar of each named gas, for an ideal gas and guests that don't meet. Above about −2 it only says how far the guest's activity must fall for the solution to be dilute, and any compound that the guest forms with the host would cap it. Values at a temperature count the guest's own harmonic vibrations and its equivalent places, but not the host's vibrations, expansion, melting or changes of phase, which can be worth a decade or two. A relaxation volume is the defect's swelling of the crystal at a fixed shape: the rise in the cell's pressure times its volume, over the bulk modulus for an even scaling of the perfect crystal. A free crystal's can differ much where the crystal is anisotropic or its atoms shift under pressure, and a small one even in sign. The strain energy is roughly what the even swelling would release, and hasn't been taken off.", "known_errors": "We found no sound measurement for this sort of guest and host, so these values are unchecked. In tests, a still finer mesh moved solution and binding energies by up to 0.07 eV (6%) in eight cases, harder datasets at 600 eV by up to 0.04 eV (1%) in six, and a self-consistent density moved five solution energies by up to 0.03 eV (1%). Seventeen metals' vacancies were within 3% of a second program's. The fine mesh's own correction can be 0.6 eV (20 to 60%), so the other methods, which borrow it, aren't wholly independent. The cell's size wasn't tested. Relaxation volumes come from the coarse mesh, and were up to 12% off for five interstitials, and probably about 20% for copper's vacancy, though one doubtful test gave 50%.", "doubts": ["Some of these results are doubtful; see the notes after them."], "host": {"name": "ZrSi₂", "structure": "ZrSi₂ type (C49)", "space_group": "Cmcm (63)", "r²SCAN lattice constants, Å": [3.688, 14.867, 3.666], "r²SCAN bulk modulus, under a uniform stretch with no relaxation, GPa": 136, "supercell": "120 sites, about 14 Å or more from their images", "formation energy, eV per atom": {"r²SCAN": -0.66, "r²SCAN+rVV10": -0.68, "PBEsol": -0.76, "RPBE": -0.63}, "r²SCAN mean Bader charges, e": {"Zr": 1.41, "Si": -0.71}}, "forms": {"as an interstitial": {"solution energy, eV": {"from H₂ gas": {"static": {"r²SCAN": 0.98, "r²SCAN+rVV10": 0.95, "PBEsol": 0.86, "RPBE": 1.1}, "with zero-point energies": {"r²SCAN": 1.04, "r²SCAN+rVV10": 1.01, "PBEsol": 0.92, "RPBE": 1.16}}}, "agreement": "r²SCAN, r²SCAN+rVV10, PBEsol and RPBE put the static solution energy from H₂ gas from 0.86 to 1.10 eV, a spread of 24% of r²SCAN's value.", "log₁₀ of the solubility in this form": {"under H₂": {"100 °C": {"r²SCAN": -16.7, "r²SCAN+rVV10": -16.4, "PBEsol": -15.3, "RPBE": -18.4}, "400 °C": {"r²SCAN": -10.7, "r²SCAN+rVV10": -10.5, "PBEsol": -10.0, "RPBE": -11.7}, "800 °C": {"r²SCAN": -7.9, "r²SCAN+rVV10": -7.8, "PBEsol": -7.5, "RPBE": -8.5}}}, "r²SCAN's lowest form": {"form": "The guest lies 1.52 Å from the nearest site, which is one of Si.", "guest's nearest atoms' distances, Å": {"Si": [1.65, 2.12], "Zr": [2.01, 2.01]}, "guest's Bader charge, e": -0.67, "guest's Bader volume, Å³": 5.1, "quanta of the guest's vibrations, meV": [62, 149, 173], "relaxation volume, Å³": 3.3, "strain energy of the fixed cell, eV": 0.0, "atoms around the guest (x y z from it, Å)": "Si -0.47 -1.58 0.00; Zr -0.45 0.69 -1.84; Zr -0.45 0.69 1.84; Si 1.42 1.57 0.00; Si 1.41 -1.46 -1.86; Si 1.41 -1.46 1.86; Si -2.31 1.54 0.00; Si -2.30 -1.44 -1.83; Si -2.30 -1.44 1.83"}, "other low forms": [{"static energy over that form, eV": {"r²SCAN": 0.02, "r²SCAN+rVV10": 0.02, "PBEsol": 0.05, "RPBE": 0.03}, "in r²SCAN": {"form": "The guest lies 1.47 Å from the nearest site, which is one of Si.", "guest's nearest atoms' distances, Å": {"Si": [1.62], "Zr": [2.03, 2.03]}, "guest's Bader charge, e": -0.69, "guest's Bader volume, Å³": 5.2, "quanta of the guest's vibrations, meV": [63, 165, 167], "relaxation volume, Å³": 3.5, "strain energy of the fixed cell, eV": 0.0, "atoms around the guest (x y z from it, Å)": "Si 0.00 -1.56 0.45; Zr 1.84 0.73 0.43; Zr -1.84 0.73 0.43; Si 0.00 1.62 -1.41; Si 1.87 -1.44 -1.41; Si -1.87 -1.44 -1.41; Si 0.00 1.59 2.28; Si 0.00 3.11 0.44; Si 1.84 -1.42 2.28; Si -1.84 -1.42 2.28"}}]}, "at the Si vacancy": {"site": "Si has 2 kinds of site, and its lowest vacancy found is on the Wyckoff site 4c with or without the guest.", "lone vacancy's formation energy, eV": {"r²SCAN": 0.84, "r²SCAN+rVV10": 0.94, "PBEsol": 1.29, "RPBE": 0.91}, "solution energy, with the making of the vacancy, eV": {"from H₂ gas": {"static": {"r²SCAN": 0.87, "r²SCAN+rVV10": 0.91, "PBEsol": 1.13, "RPBE": 1.06}, "with zero-point energies": {"r²SCAN": 0.88, "r²SCAN+rVV10": 0.93, "PBEsol": 1.15, "RPBE": 1.08}}}, "binding energy, eV": {"static": {"r²SCAN": 0.96, "r²SCAN+rVV10": 0.98, "PBEsol": 1.02, "RPBE": 0.95}, "with zero-point energies": {"r²SCAN": 1.0, "r²SCAN+rVV10": 1.02, "PBEsol": 1.06, "RPBE": 0.99}}, "agreement": "r²SCAN, r²SCAN+rVV10, PBEsol and RPBE put the static binding energy from 0.95 to 1.02 eV, a spread of 7% of r²SCAN's value.", "log₁₀ of the vacancies per host atom that would trap half of the guests": {"100 °C": {"r²SCAN": -13.8, "r²SCAN+rVV10": -14.2, "PBEsol": -14.8, "RPBE": -13.8}, "400 °C": {"r²SCAN": -7.8, "r²SCAN+rVV10": -8.0, "PBEsol": -8.4, "RPBE": -7.8}, "800 °C": {"r²SCAN": -5.1, "r²SCAN+rVV10": -5.2, "PBEsol": -5.4, "RPBE": -5.1}}, "in r²SCAN": {"form": "The guest lies 1.0 Å from the nearest site, which is one of Si. Site with no atom of its own within 0.7 Å: Si (1.0 Å from the guest).", "guest's nearest atoms' distances, Å": {"Zr": [2.03, 2.03], "Si": [2.63, 2.63]}, "guest's Bader charge, e": -0.5, "guest's Bader volume, Å³": 6.6, "quanta of the guest's vibrations, meV": [49, 110, 143], "relaxation volume, Å³": -4.8, "strain energy of the fixed cell, eV": 0.0, "atoms around the guest (x y z from it, Å)": "Zr 0.93 -0.36 -1.77; Zr 0.93 -0.36 1.77; Si -0.91 1.79 1.70; Si -0.91 1.79 -1.70; Si 0.95 -2.54 0.00; Si 2.81 0.46 0.00; Zr 0.97 2.82 0.00; Si -0.90 -2.48 -1.82; Si -0.90 -2.48 1.82; Zr -2.75 -0.35 -1.86; Zr -2.75 -0.35 1.86"}}, "at the Zr vacancy": {"lone vacancy's formation energy, eV": {"r²SCAN": 3.66, "r²SCAN+rVV10": 3.74, "PBEsol": 3.68, "RPBE": 3.37}, "solution energy, with the making of the vacancy, eV": {"from H₂ gas": {"static": {"r²SCAN": 4.15, "r²SCAN+rVV10": 4.21, "PBEsol": 4.12, "RPBE": 4.0}, "with zero-point energies": {"r²SCAN": 4.18, "r²SCAN+rVV10": 4.24, "PBEsol": 4.16, "RPBE": 4.04}}}, "binding energy, eV": {"static": {"r²SCAN": 0.49, "r²SCAN+rVV10": 0.48, "PBEsol": 0.43, "RPBE": 0.47}, "with zero-point energies": {"r²SCAN": 0.51, "r²SCAN+rVV10": 0.5, "PBEsol": 0.45, "RPBE": 0.5}}, "agreement": "r²SCAN, r²SCAN+rVV10, PBEsol and RPBE put the static binding energy from 0.43 to 0.49 eV, a spread of 12% of r²SCAN's value.", "log₁₀ of the vacancies per host atom that would trap half of the guests": {"100 °C": {"r²SCAN": -7.3, "r²SCAN+rVV10": -7.2, "PBEsol": -6.6, "RPBE": -7.2}, "400 °C": {"r²SCAN": -4.3, "r²SCAN+rVV10": -4.2, "PBEsol": -3.9, "RPBE": -4.2}, "800 °C": {"r²SCAN": -2.8, "r²SCAN+rVV10": -2.8, "PBEsol": -2.6, "RPBE": -2.8}}, "in r²SCAN": {"form": "The guest lies 1.55 Å from the nearest site, which is one of Si. Site with no atom of its own within 0.7 Å: Zr (1.8 Å from the guest).", "guest's nearest atoms' distances, Å": {"Si": [1.62], "Zr": [2.03]}, "guest's Bader charge, e": -0.59, "guest's Bader volume, Å³": 6.1, "quanta of the guest's vibrations, meV": [28, 142, 163], "relaxation volume, Å³": -4.4, "strain energy of the fixed cell, eV": 0.0, "atoms around the guest (x y z from it, Å)": "Si 0.13 -1.61 0.05; Zr 0.13 0.59 1.93; Si -1.66 1.42 0.08; Si 1.92 1.41 0.08; Si -1.70 -1.50 -1.74; Si 1.95 -1.49 -1.74; Si -1.72 -1.55 1.96; Si 1.98 -1.55 1.95"}}}, "notes_on_the_results": {"doubts": ["At the guest at the Zr vacancy the guest is hardly held in one direction, so it was given a force constant of 0.3 eV/Å² there, and its entropy is rough."]}, "run_times": ["a perfect crystal, relaxed in r²SCAN in VASP, 4 runs (2 to 6 atoms): 74 to 1,151 s each on 32 vCPUs (AMD EPYC, Intel Xeon).", "a perfect crystal, relaxed in PBEsol in VASP, 3 runs (2 to 6 atoms): 35 to 1,003 s each on 32 vCPUs (AMD EPYC).", "a perfect crystal, relaxed in RPBE in VASP, 3 runs (2 to 6 atoms): 33 to 723 s each on 32 vCPUs (AMD EPYC, Intel Xeon).", "a perfect crystal, relaxed in r²SCAN+rVV10 in VASP, 3 runs (2 to 6 atoms): 77 to 1,486 s each on 32 vCPUs (AMD EPYC).", "a reference gas, relaxed in r²SCAN in VASP, with its vibrations (2 atoms): 197 s on 16 vCPUs (AMD EPYC).", "a reference gas, relaxed in PBEsol in VASP, with its vibrations (2 atoms): 195 s on 16 vCPUs (AMD EPYC).", "a reference gas, relaxed in RPBE in VASP, with its vibrations (2 atoms): 90 s on 16 vCPUs (AMD EPYC).", "a reference gas, relaxed in r²SCAN+rVV10 in VASP, with its vibrations (2 atoms): 550 s on 16 vCPUs (AMD EPYC).", "single points in r²SCAN and r²SCAN+rVV10 in VASP, with Bader charges by critic2, and r²SCAN's levels on the fine mesh, 12 runs (119 to 121 atoms): 3,557 to 9,121 s each on 32 vCPUs (AMD EPYC, Intel Xeon).", "a PBEsol single point in VASP, on the coarse mesh, 12 runs (119 to 121 atoms): 578 to 1,001 s each on 16 vCPUs (AMD EPYC, Intel Xeon).", "a RPBE single point in VASP, on the coarse mesh, 12 runs (119 to 121 atoms): 569 to 1,400 s each on 16 vCPUs (AMD EPYC, Intel Xeon).", "a search for forms and paths with the learned potential PET-MAD-S 1.6, which only proposes structures (121 atoms): 1,554 s on 8 vCPUs (AMD EPYC).", "a search for forms and paths with the learned potential PET-OMat-S 1.0, which only proposes structures (121 atoms): 819 s on 8 vCPUs (AMD EPYC).", "the choice of the next runs, with any further paths from the learned potential PET-MAD-S 1.6, 6 runs: 2 to 60 s each on 4 vCPUs (AMD EPYC, Intel Xeon).", "a r²SCAN single point in VASP, to screen a proposed structure, 57 runs (119 to 121 atoms): 532 to 2,044 s each on 16 vCPUs (AMD EPYC, Intel Xeon).", "a r²SCAN relaxation in VASP, with the guest's force constants, 10 runs (120 to 121 atoms): 2,380 to 6,564 s each on 32 vCPUs (AMD EPYC, Intel Xeon).", "a r²SCAN search for a saddle in VASP, with the guest's force constants and a descent to its ends, 6 runs (121 atoms): 3,117 to 7,261 s each on 32 vCPUs (AMD EPYC, Intel Xeon).", "PBEsol single points in VASP, with and without spin, 4 runs (120 to 121 atoms): 1,929 to 3,377 s each on 16 vCPUs (AMD EPYC).", "a search for single sites' forms with the learned potential PET-MAD-S 1.6, which only proposes structures, 2 runs (119 atoms): 429 to 802 s each on 4 vCPUs (AMD EPYC).", "a search for single sites' forms with the learned potential PET-OMat-S 1.0, which only proposes structures, 2 runs (119 atoms): 279 to 476 s each on 4 vCPUs (AMD EPYC).", "a r²SCAN relaxation in VASP, 2 runs (119 atoms): 895 to 1,904 s each on 32 vCPUs (AMD EPYC, Intel Xeon).", "a search for the guest's forms at a vacancy with the learned potential PET-MAD-S 1.6, which only proposes structures, 4 runs (120 atoms): 178 to 451 s each on 8 vCPUs (AMD EPYC).", "a search for the guest's forms at a vacancy with the learned potential PET-OMat-S 1.0, which only proposes structures, 2 runs (120 atoms): 120 to 249 s each on 8 vCPUs (AMD EPYC)."]}